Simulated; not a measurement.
{"film": "amorphous Ga–Zn oxide (Ga:Zn = 1:5)", "defect": "one added O", "series": "Added O atoms in amorphous Ga–Zn oxide (Ga:Zn = 1:5), from site to site", "method": "Plane-wave PAW DFT in our DFT code, at the one k-point (¼, ¼, ¼) and at the film's own fixed lattice. r²SCAN found the structures, with the middle of a smooth cutoff at 330 eV in the searches and then at 540 eV. HSE06, DD-PBE0 and HISS are single points at those structures, at 510 eV. DD-PBE0 has 1/ε∞ = 0.288 of exact exchange, by the film's calculated ε∞, and HISS is a double range-separated hybrid. An even number of electrons was relaxed without spin, and then tested for a lower magnetic state in r²SCAN, but in the hybrids only at a peroxide's saddles with a narrow gap. \"HSE06, relaxed\" is no single point, but has each structure converged again in HSE06. At each charge DFT relaxed starting structures about the site. Where a first round of those gave a form of the wanted sort, with an even number of electrons, a learned potential proposed more. The lowest form of that sort was taken, which needn't be the lowest in the cell. Where hops were searched, it then settled, step by step, into any lower minimum that it reaches with its charge kept, either over less than 0.2 eV or, if that minimum is no hop away, by a way no higher than its lowest hop. The film wasn't annealed about it. At −2 the added O is an oxide ion like the rest, and is taken to be the one that is left over when all O are matched to the perfect film's sites by the least movement. At 0 two O are bonded, as a peroxide. The first starts lay within about 3.5 Å of the chosen O, and were followed wherever they relaxed to. The charge −1, which has one hole within 4.2 Å of the added O, was searched from their forms. A single hole counts as trapped if two atoms have at least 0.45 of its spin in r²SCAN, by Hirshfeld's moments. r²SCAN tends to spread a hole, and to distort the film too little about it. It may find none where a hybrid would, and the hybrids' single points may bind one too weakly. That, or a missed form, would make the correlation energy U too low. So a hole was also relaxed in HSE06 directly, with the metals pushed back from one O near the defect, and the spin set there. It began from r²SCAN's lowest minimum, or from the form with no hole, and r²SCAN's starts may include its result. In \"HSE06, relaxed\", levels and comparisons between sites take the lower of the two forms, unless that hole went over 4.2 Å away. Where it's over 0.1 eV the lower, those comparisons leave out the other methods' values that involve this charge, as a film's means always do. They leave out those values in every method where HSE06's hole didn't stay at the defect, and r²SCAN's lies over 0.2 eV above one that spread or went elsewhere. A hop moves the defect by over 1.5 Å, or changes which anions are bonded to each other. It keeps its charge all the way, and in r²SCAN has a barrier back of at least 0.15 eV. Ways on which the charge leaves for a band weren't aimed at, and don't count. An oxide ion often moves by pushing on the next, so any O within 3 Å of it may make that move. But where the spare's own place moves no more than 1.5 Å, it's called a rearrangement, and isn't ranked among the ion's hops. A peroxide's paths were searched without spin, so a lower one on which its two holes part would be missed. A hop's barrier is r²SCAN's highest saddle over the start, with no zero-point energy or correction for images. Where it has several, those within 0.1 eV of that one were tested too, and some lower ones, as where its prefactor is large. So was every saddle at which a peroxide's bond is over 1.6 Å long, or shared with a third O, as the hybrids raise those. Its rate adds the waiting time over any of them that lengthens the wait by a quarter or more in some method. An untested one may still be the slowest. A rate is along that one way, and counts no time in any minimum but the start. A hop's end may fall further. A single hop may be undone, so these aren't the activation energies of diffusion. Climbing-image nudged elastic bands (NEBs) ran towards the likeliest neighbouring minima. A saddle was sought at each hump, and any that converged was relaxed down both sides, until saddles, or NEBs with no hump, joined the two ends, or a few rounds had run. The lowest hops found are given, with each sort of end in turn. Rates are from harmonic transition-state theory with quantum modes and no thermal expansion, times Skodje and Truhlar's tunnelling factor for a parabolic barrier. A prefactor is one saddle's rate divided by exp(−barrier/kT), so it includes the zero-point energy, which the barrier leaves out. Every method's rate has r²SCAN's prefactor, in which any other mode within 15 cm⁻¹ of zero counts as 15. The modes are the whole cell's, at the lower cutoff. Structures and charges are r²SCAN's. A way that was still unjoined after a few rounds of NEBs was dropped, unless those put it under every joined hop, in which case more were run. In, Ga and Zn count as bonded to O, F or N within 2.65, 2.35 and 2.5 Å, and to Cl within 0.35 more. Two anions are bonded within 2.1 Å, or 2.3 with Cl. A metal's count of O leaves out an added O₂. Its bond to O is broken or made if it passes that length by 0.15 Å on both sides.", "film's_making": "The film is modelled by 7 cubic, periodic and stoichiometric cells of 150 atoms, with no surface and no hydrogen of their own. A learned potential cooled each from a melt, at 30 K/ps from 1,900 to 700 K, at no pressure. Most compositions were cooled more slowly, but those like this one then tend to crystallise. 1 more of this film's cells was dropped for beginning to crystallise. r²SCAN relaxed the cells to zero pressure, though a cube keeps a shear stress of about 1 GPa, and aged them: it put a vacancy (neutral, and +2) or a proton at each O, or a hydride beside each metal atom, relaxed, undid that and relaxed again, and kept any form that was over 0.04 eV lower with no O–O or metal–metal bond. A wider search can still find lower ones. A sputtered or ALD film isn't made so, and its structure may differ.", "known_errors": "At 14 sites of seven such defects in two compositions, r²SCAN's search was repeated with about twice the starts and paths. Two, of F and Cl in an O's place, found lower starts and hadn't ended. Of the others' 14 lowest barriers, eight stayed within 0.05 eV, and six fell, by 3 to 23%, so a lower hop is often missed. Converged again in cells four times as large, in r²SCAN at the lower cutoff, 13 barriers moved by 0.06 eV (root mean square; 4% of their mean), and one of them by about 20%. Another, which moves 26 atoms, didn't converge there. At the same structures, 94 r²SCAN barriers, none of them O₂'s, differed in VASP by 0.05 eV (root mean square; 4% of their mean), and the oxide ion's by 9%. Against the RPA at the same structures, 131 barriers of F, Cl, N₂ and the oxide ion differed by 8% in r²SCAN, 4% in HSE06, 5% in DD-PBE0 and 14% in HISS (root mean squares, over their mean of 1.3 eV). But 31 of a peroxide were on average 5% under the RPA's in r²SCAN, and 28% over it in HSE06, 33% in DD-PBE0 and 55% in HISS. These defects' prefactors weren't tested, and nor was the harmonic approximation.", "lab_check": "We know of no measured barrier or rate that is surely this defect's, so these values are unchecked.", "cell": {"atoms": "Ga12 Zn60 O78", "side_Å": 12.29, "film's_density_g/cm³": 5.27}, "site": "cell 7, site 147, an O that was chosen at random, apart from its cell's others", "charges": [{"charge": "−2", "start": {"it_is": "an oxide ion", "its_anions": [{"atom": "O", "its_metals_(and_how_many_O_each_has)": "Ga at 1.89 Å (4 O), Ga at 2.00 Å (5 O), Zn at 2.02 Å (4 O), Zn at 2.07 Å (4 O)", "Bader_charge_e": -1.3}]}, "other_charges'_lowest_forms,_with_electrons_at_the_conduction_edge": {"0": {"away_Å": 5.5, "over_this_start,_with_that_move_but_no_barrier_eV": {"r²SCAN": 1.86, "HSE06": 2.14, "DD-PBE0": 2.96, "HISS": 2.65, "HSE06, relaxed": 2.14}}, "−1": {"away_Å": 0.0, "over_this_start,_with_that_move_but_no_barrier_eV": {"r²SCAN": 0.84, "HSE06": 1.47, "DD-PBE0": 1.97, "HISS": 1.99, "HSE06, relaxed": 1.29}}}, "search": "43 relaxations at neighbouring places, 47 NEBs and 41 saddles, some of which may be the same", "hops": [{"hop": "the spare oxide ion moves on", "the_spare's_place_moves,_whichever_O_takes_it,_by_Å": 3.62, "saddles_on_the_way": 1, "film's_change": {"furthest_move": "O by 1.79 Å", "move_over_0.5_Å": "7 O and 2 Ga", "bonds_broken": "2 Ga–O and 3 Zn–O", "bonds_made": "3 Zn–O"}, "saddle": {"its_unstable_mode_moves_most": "O", "moving_O's_metals": "Ga at 1.79 Å (4 O), Ga at 1.85 Å (5 O)", "atoms_within_3.5_Å_of_the_moving_O_xyz": "O 0.00 0.00 0.00; Ga -1.48 1.00 -0.06; Ga 1.77 0.02 -0.52; Zn 0.29 1.35 2.10; O 1.74 -1.90 -0.21; O 2.19 0.92 1.17; Ga 0.15 -2.71 0.20; O 1.32 0.85 -2.30; O -2.77 -0.27 -0.35; O -0.75 -2.12 1.69; O -1.75 1.39 1.74; O -0.92 2.66 -0.73; Ga 0.61 2.56 -1.88; Zn -2.61 -1.54 1.50; Ga 0.07 -1.40 3.18; Zn -2.50 -2.10 -1.21; Zn 0.21 -0.33 -3.47", "imaginary_wavenumber_cm⁻¹": 123}, "end": {"it_is": "an oxide ion", "its_anions": [{"atom": "O", "its_metals_(and_how_many_O_each_has)": "Ga at 1.84 Å (4 O), Ga at 1.84 Å (4 O), Zn at 2.05 Å (4 O)", "Bader_charge_e": -1.34}]}, "end_over_the_start_eV": {"r²SCAN": 0.14, "HSE06": 0.15, "DD-PBE0": 0.12, "HISS": 0.01, "HSE06, relaxed": 0.14}, "barrier_eV": {"r²SCAN": 0.3, "HSE06": 0.28, "DD-PBE0": 0.28, "HISS": 0.27, "HSE06, relaxed": 0.29}, "barrier's_range_across_methods": {"eV": 0.03, "percent_of_their_mean": 12}, "zero-point_change_eV": 0.01, "rates": {"100 °C": {"prefactor_THz": 1.2, "log10_of_the_rate_per_second": {"r²SCAN": 8.0, "HSE06": 8.2, "DD-PBE0": 8.3, "HISS": 8.5, "HSE06, relaxed": 8.2}, "range_in_decades": 0.5}, "250 °C": {"prefactor_THz": 1.3, "log10_of_the_rate_per_second": {"r²SCAN": 9.2, "HSE06": 9.4, "DD-PBE0": 9.4, "HISS": 9.5, "HSE06, relaxed": 9.3}, "range_in_decades": 0.3}, "400 °C": {"prefactor_THz": 1.3, "log10_of_the_rate_per_second": {"r²SCAN": 9.9, "HSE06": 10.0, "DD-PBE0": 10.0, "HISS": 10.1, "HSE06, relaxed": 10.0}, "range_in_decades": 0.3}}}, {"hop": "the spare oxide ion moves on", "the_spare's_place_moves,_whichever_O_takes_it,_by_Å": 3.88, "saddles_on_the_way": 4, "film's_change": {"furthest_move": "O by 1.80 Å", "move_over_0.5_Å": "11 O, 6 Zn and 1 Ga", "bonds_broken": "1 Ga–O and 12 Zn–O", "bonds_made": "2 Ga–O and 9 Zn–O"}, "saddle": {"its_unstable_mode_moves_most": "O", "moving_O's_metals": "Ga at 1.79 Å (4 O), Ga at 1.86 Å (5 O), Zn at 2.07 Å (5 O)", "atoms_within_3.5_Å_of_the_moving_O_xyz": "O 0.00 0.00 0.00; Ga -1.73 0.46 -0.07; Ga 1.70 -0.49 -0.57; Zn 0.17 0.64 1.97; O 2.19 0.26 1.21; Ga 0.30 2.04 -1.65; O -1.32 2.22 -0.66; O -1.96 0.68 1.75; O 1.58 0.73 -2.08; O 1.37 -2.36 -0.46; O -2.88 -0.78 -0.67; O -0.70 -2.52 1.63; O 0.24 2.58 1.92; Ga 0.07 -3.43 0.20; O 1.69 2.97 -0.73", "imaginary_wavenumber_cm⁻¹": 82}, "end": {"it_is": "an oxide ion", "its_anions": [{"atom": "O", "its_metals_(and_how_many_O_each_has)": "Ga at 1.89 Å (5 O), Zn at 1.96 Å (3 O), Ga at 2.02 Å (5 O)", "Bader_charge_e": -1.32}]}, "end_over_the_start_eV": {"r²SCAN": 0.45, "HSE06": 0.29, "DD-PBE0": 0.22, "HISS": 0.07, "HSE06, relaxed": 0.29}, "barrier_eV": {"r²SCAN": 0.77, "HSE06": 0.66, "DD-PBE0": 0.6, "HISS": 0.5, "HSE06, relaxed": 0.66}, "barrier's_range_across_methods": {"eV": 0.27, "percent_of_their_mean": 43}, "zero-point_change_eV": 0.06, "rates": {"100 °C": {"prefactor_THz": 0.38, "log10_of_the_rate_per_second": {"r²SCAN": 1.1, "HSE06": 2.6, "DD-PBE0": 3.5, "HISS": 4.8, "HSE06, relaxed": 2.7}, "range_in_decades": 3.7}, "250 °C": {"prefactor_THz": 0.53, "log10_of_the_rate_per_second": {"r²SCAN": 4.3, "HSE06": 5.3, "DD-PBE0": 5.9, "HISS": 6.9, "HSE06, relaxed": 5.4}, "range_in_decades": 2.6}, "400 °C": {"prefactor_THz": 0.62, "log10_of_the_rate_per_second": {"r²SCAN": 6.0, "HSE06": 6.8, "DD-PBE0": 7.3, "HISS": 8.0, "HSE06, relaxed": 6.9}, "range_in_decades": 2.0}}, "notes": ["Much of the cell rearranges on the way, so its barrier and prefactor may depend strongly on the cell's size."]}], "barriers_of_the_other_hops_that_were_found,_in_r²SCAN_at_the_lower_cutoff_eV": [0.93, 1.05, 1.07, 1.34], "notes": ["While its hops were searched, it settled 0.14 eV under the first search's lowest form, in r²SCAN, and they start from there.", "r²SCAN's search also met a minimum 0.32 eV under the start, with the defect 1.0 Å away and 15 of the atoms moved by over 0.5 Å. That may be a gain of the film's own."]}, {"charge": "0", "start": {"it_is": "a peroxide ion", "bonds": ["O–O at 1.501 Å"], "its_anions": [{"atom": "O", "its_metals_(and_how_many_O_each_has)": "Zn at 2.02 Å (4 O), Zn at 2.03 Å (4 O), Zn at 2.10 Å (4 O)", "Bader_charge_e": -0.74}, {"atom": "O", "its_metals_(and_how_many_O_each_has)": "Zn at 1.96 Å (4 O), Zn at 2.16 Å (4 O)", "Bader_charge_e": -0.7}]}, "other_charges'_lowest_forms,_with_electrons_at_the_conduction_edge": {"−1": {"away_Å": 5.5, "over_this_start,_with_that_move_but_no_barrier_eV": {"r²SCAN": -1.02, "HSE06": -0.66, "DD-PBE0": -0.99, "HISS": -0.66, "HSE06, relaxed": -0.85}}, "−2": {"away_Å": 5.5, "over_this_start,_with_that_move_but_no_barrier_eV": {"r²SCAN": -1.86, "HSE06": -2.14, "DD-PBE0": -2.96, "HISS": -2.65, "HSE06, relaxed": -2.14}}}, "search": "36 relaxations at neighbouring places, 15 NEBs and 19 saddles, some of which may be the same", "hops": [{"hop": "the O–O bond passes to another pair of O", "saddles_on_the_way": 1, "film's_change": {"furthest_move": "O by 1.77 Å", "move_over_0.5_Å": "1 O and 2 Zn", "bonds_broken": "3 Zn–O", "bonds_made": "3 Zn–O"}, "saddle": {"its_unstable_mode_moves_most": "O", "bonds": ["O–O at 1.888 Å"], "its_anions": [{"atom": "O", "its_metals_(and_how_many_O_each_has)": "Zn at 1.91 Å (4 O), Zn at 1.97 Å (4 O), Zn at 2.18 Å (5 O)", "Bader_charge_e": -0.93}, {"atom": "O", "its_metals_(and_how_many_O_each_has)": "Zn at 1.89 Å (4 O), Zn at 1.95 Å (4 O)", "Bader_charge_e": -0.7}], "moving_O's_metals": "Zn at 1.89 Å (4 O), Zn at 1.95 Å (4 O)", "atoms_within_3.5_Å_of_the_moving_O_xyz": "O 0.00 0.00 0.00; O -0.04 1.32 -1.35; Zn 1.86 -0.10 -0.35; Zn -1.64 0.99 -0.36; O 0.37 -1.47 1.54; Zn 0.01 -3.00 0.46; O 2.01 -1.44 -1.79; O 2.67 1.59 -0.27; Zn -1.26 -1.31 2.56; O -1.89 2.65 0.76; O -3.36 0.33 0.20; Zn 2.21 -1.36 2.20; Zn -0.07 0.95 -3.28; O -0.93 -3.04 -1.27; Zn 0.36 -2.30 -2.51; O -1.46 0.55 3.08; Zn 1.50 2.86 -1.28", "imaginary_wavenumber_cm⁻¹": 268}, "end": {"it_is": "a peroxide ion", "bonds": ["O–O at 1.533 Å"], "its_anions": [{"atom": "O", "its_metals_(and_how_many_O_each_has)": "Zn at 1.95 Å (4 O), Zn at 2.06 Å (4 O), Zn at 2.22 Å (5 O)", "Bader_charge_e": -0.72}, {"atom": "O", "its_metals_(and_how_many_O_each_has)": "Zn at 1.88 Å (4 O), Zn at 1.96 Å (5 O)", "Bader_charge_e": -0.71}]}, "end_over_the_start_eV": {"r²SCAN": 0.64, "HSE06": 0.71, "DD-PBE0": 0.73, "HISS": 0.86, "HSE06, relaxed": 0.71}, "barrier_eV": {"r²SCAN": 1.19, "HSE06": 1.63, "DD-PBE0": 1.73, "HISS": 2.03, "HSE06, relaxed": 1.64}, "barrier's_range_across_methods": {"eV": 0.84, "percent_of_their_mean": 51}, "zero-point_change_eV": -0.07, "rates": {"100 °C": {"prefactor_THz": 64.0, "log10_of_the_rate_per_second": {"r²SCAN": -2.3, "HSE06": -8.2, "DD-PBE0": -9.6, "HISS": -13.6, "HSE06, relaxed": -8.4}, "range_in_decades": 11.3}, "250 °C": {"prefactor_THz": 48.0, "log10_of_the_rate_per_second": {"r²SCAN": 2.2, "HSE06": -2.0, "DD-PBE0": -3.0, "HISS": -5.9, "HSE06, relaxed": -2.1}, "range_in_decades": 8.1}, "400 °C": {"prefactor_THz": 42.0, "log10_of_the_rate_per_second": {"r²SCAN": 4.7, "HSE06": 1.4, "DD-PBE0": 0.7, "HISS": -1.6, "HSE06, relaxed": 1.3}, "range_in_decades": 6.3}}}], "barriers_of_the_other_hops_that_were_found,_in_r²SCAN_at_the_lower_cutoff_eV": [1.34, 1.37, 1.38, 1.75, 2.17], "notes": ["r²SCAN's search found a way at about 0.89 eV on which its charge or spin doesn't stay in place, and which isn't counted.", "r²SCAN's search also met a minimum 0.33 eV under the start, with the defect 3.5 Å away and 4 of the atoms moved by over 0.5 Å.", "In r²SCAN, HSE06, DD-PBE0, HISS and relaxed HSE06, another charge's lowest form lies under the top of every hop that was found, so it may sooner change its charge in a film that has free electrons. Doing so in place may take more."]}], "note_on_the_runs": "A run of rough relaxations has up to four, with the time of all and the steps of the longest.", "run_times": ["rough r²SCAN relaxations of a search, in our DFT code, 21 runs (151 atoms): 188 to 1,818 s each on 4 vCPUs (AMD EPYC, AMD EPYC 9755, Intel Xeon).", "rough r²SCAN bands, with their saddles and descents, in our DFT code, 62 runs (151 atoms): 139 to 4,239 s each on 4 vCPUs (AMD EPYC, AMD EPYC 9755, Intel Xeon).", "r²SCAN saddle search and single point, in our DFT code, 3 runs (151 atoms): 208 to 313 s each on 8 vCPUs (AMD EPYC 9755, Intel Xeon).", "single points in HSE06, DD-PBE0, HISS, with the search for lower states, in our DFT code, 6 runs (151 atoms): 34 to 46 s each on one H100.", "HSE06 saddle search and single point, in our DFT code, 3 runs (151 atoms): 21 to 37 s each on one H100.", "r²SCAN relaxation and single point, in our DFT code, 3 runs (151 atoms): 167 to 231 s each on 8 vCPUs (AMD EPYC, AMD EPYC 9755, Intel Xeon).", "HSE06 relaxation and single point, in our DFT code, 3 runs (151 atoms): 21 to 25 s each on one H100.", "the whole cell's rough r²SCAN force constants, by finite differences, in our DFT code, 6 runs (151 atoms): 125 to 162 s each on one H100.", "single points in r²SCAN, HSE06, DD-PBE0, HISS, with the search for lower states, in our DFT code, 2 runs (151 atoms): 36 to 48 s each on one H100."]}